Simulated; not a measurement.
{"reaction": "Rh(cod)Cp + Al(CH3)3 → Rh(CH3)(cod) + Al(CH3)2Cp", "what": "Exchange of ligands in the gas: Cp on Rh changes places with CH3 on the Al of Al(CH3)3.", "abbreviations": {"cod": "1,5-cyclooctadiene, C8H12", "Cp": "cyclopentadienyl, C5H5"}, "about": "One reaction of two uncharged molecules in the gas. The first is a precursor for atomic layer or chemical vapour deposition, a fragment of one or the product of its earlier exchanges, and the other a co-reactant, etchant, by-product or radical that it may meet. Such reactions run where doses overlap, and are only analogues of those on a surface. The reaction was listed by rule, so the same pair may react faster in another way, and its molecules may never have been made. Each is taken as a monomer, though some, such as BH3 and many of Al's, dimerise. Formulas show which atoms are joined, and no multiple bonds.", "method": {"program": "PySCF 2.15.1, in Gaussian basis sets with density fitting. Elements beyond Kr have scalar-relativistic core potentials, and lighter ones no relativity.", "search": "The learned potential OrbMol-v2 searched each molecule's shapes, conformers and spins. It sought the path from random guesses with the bonds half made, and by drawing the free molecules together, and followed each saddle down on both sides. Isomers of one complex are taken to interconvert freely.", "structures": "The lowest few forms of each molecule and the lowest path's saddles were relaxed in ωB97X-D3(BJ), in def2-TZVP with def2-SVP on C and H. So were that path's intermediates, and the reactants' complex and the deepest one where the potential binds them by over 34 kJ/mol, in one whole spin. That functional also gave the harmonic vibrations (by finite differences), the dipoles, the Mayer bond orders and the Hirshfeld charges, whose free atoms are spherical, spin-restricted Hartree–Fock ones.", "energies": "Single points on those structures in def2-TZVPD, with no counterpoise correction. ωB97M-V is the main method, and each molecule has the spin that is lowest in it. Open shells are unrestricted, and so is a singlet saddle, pair's complex or molecule with a partly filled d shell, where ωB97X-D3(BJ) finds that lower. Those states were tested for stability only in that functional, from which the others start. The d⁰ molecules of Cr, Ru and Os were tested too, unless a doubt says otherwise, but are taken as open shells only where all four functionals prefer that by 8 kJ/mol or more, since exact exchange favours it. Other singlet molecules are restricted and untested. r²SCAN has no exact exchange, and usually puts barriers too low. Spin–orbit coupling is left out, but for the levels of free O, OH and halogen atoms, which are from separate first-order PBE0 runs in our DFT code.", "thermal_terms": "Ideal gases at 1 bar, of rigid rotors with unscaled harmonic vibrations, each in one conformer. The entropy of modes under about 100 cm⁻¹ is damped by Grimme's formula. All the methods share these terms.", "rates": "Transition-state theory from the free reactants over each saddle, with Eckart's tunnelling. That is in series with their meeting, as hard spheres 5 Å across, and with the products' parting, by detailed balance with such a meeting (or for a single product, with its falling apart at kT/h). They're forward rates, in the limit of high pressure, with any complex in a steady state. An error of 10 kJ/mol changes one eightfold at 300 °C. The shared entropies' error can be tenfold too, and isn't in the spread."}, "known_errors": ["Against measurements on small molecules, ωB97M-V missed three of our five marks. Its reaction enthalpies are off by 7 kJ/mol on average (8%) in 27 cases with no transition metal, which passed, and by 20 (24%) in 14 with one, which missed. Its 16 rates of abstraction are off threefold on average, which passed. Its 12 other rates are off twentyfold, and their changes between like cases by 106%, which missed. The worst are its only two of transition metals: Ti(NMe2)4 with NH3 is ten million times too slow, for no known reason, and Fe(CO)4 with H2, which changes spin, 20,000 times too fast. Its 20 activation energies are off by 7 kJ/mol (42%), which missed. In that order CCSD(T), which lacks that Ti case, is off by 6%, 16%, elevenfold, eightfold and 21%. Four more cases have no calculated rate. Nearly all the rates are of silanes and germanes, and none is of Mo, W, Ru, Rh or Ir, nor of an exchange between centres, a silylation, an addition to an oxo or a transfer of O.", "In 47 random cases with a rate, most of them small, a separate search from other random starts gave one over ten times higher in 1 (2%), by 300,000 times, and over ten times lower in 2.", "DFT refines only the potential's lowest saddle for a stage, unless that fails. "], "molecules": {"Rh(cod)Cp": {"spin": "singlet", "reacting_bonds": ["Rh–C 2.22 Å, order 0.43; summed over that group's 5 donor atoms, 1.81"], "charges_e": ["Rh +0.35"], "dipole_D": 0.19, "symmetry_number": 1}, "Al(CH3)3": {"spin": "singlet", "reacting_bonds": ["Al–C 1.96 Å, order 1.05"], "dipole_D": 0.01, "symmetry_number": 6}, "Rh(CH3)(cod)": {"spin": "singlet", "reacting_bonds": ["Rh–C 2.03 Å, order 0.95"], "charges_e": ["Rh +0.34"], "dipole_D": 1.8, "symmetry_number": 1}, "Al(CH3)2Cp": {"spin": "singlet", "reacting_bonds": ["Al–C 2.26 Å, order 0.42; summed over that group's 5 donor atoms, 1.88"], "charges_e": ["Al +0.50"], "dipole_D": 0.93, "symmetry_number": 1}}, "reaction_enthalpy_at_298_K_kJ_mol": {"ωB97M-V": 154.6, "PW6B95-D3(BJ)": 142.5, "PBE0-D3(BJ)": 147.0, "r²SCAN-D4": 145.5, "range": "12.1 kJ/mol, 8% of their mean size", "signs": "agree"}, "of_which_zero_point_kJ_mol": -0.8, "reaction_entropy_at_298_K_J_mol_K": 15.4, "ωB97M-V_reaction_free_energy_at_1_bar_kJ_mol": {"100 °C": 148.5, "200 °C": 146.4, "300 °C": 144.2, "400 °C": 141.9}, "paths": [{"whole_spin": "singlet", "tries": 80, "path": "The lowest found. A lower one may exist.", "stages": [{"saddle_between": "the reactants' complex and an intermediate with both the old and the new bonds, by descents in DFT", "imaginary_mode_cm-1": "120i", "enthalpy_over_the_free_reactants_at_298_K_kJ_mol": {"ωB97M-V": 64.6, "PW6B95-D3(BJ)": 50.0, "PBE0-D3(BJ)": 59.1, "r²SCAN-D4": 52.6, "range": "14.6 kJ/mol, 26% of their mean size", "signs": "agree"}, "of_which_zero_point_kJ_mol": 7.0, "entropy_at_298_K_J_mol_K": -208.7, "parting": ["Rh–C 2.22 Å, order 0.47; summed over that group's 5 donor atoms, 1.17", "Al–C 1.99 Å, order 0.98"], "forming": ["Rh–C 3.00 Å, order 0.09", "Al–C 2.40 Å, order 0.29; summed over that group's 5 donor atoms, 0.39"], "charge_on_the_first_reactants_atoms_e": 0.26, "structure_Å": "Rh 0.00 0.00 0.00; C -0.38 -1.11 -1.71; H 0.25 -2.00 -1.68; C 0.25 0.12 -2.04; H 1.32 0.07 -2.27; C -0.48 1.29 -2.68; H -1.30 0.91 -3.32; H 0.20 1.82 -3.36; C -1.02 2.27 -1.62; H -1.89 2.83 -2.01; H -0.24 3.02 -1.40; C -1.37 1.58 -0.32; H -1.31 2.22 0.57; C -2.12 0.40 -0.21; H -2.57 0.19 0.76; C -2.76 -0.30 -1.40; H -3.01 0.44 -2.18; H -3.71 -0.74 -1.08; C -1.85 -1.41 -1.96; H -2.01 -1.56 -3.04; H -2.08 -2.36 -1.47; C 2.23 0.51 0.29; H 2.49 1.19 -0.53; C 2.10 0.87 1.64; H 2.15 1.88 2.05; C 1.96 -0.32 2.41; H 1.87 -0.37 3.49; C 1.90 -1.42 1.53; H 2.01 -2.47 1.80; C 2.02 -0.90 0.18; H 2.27 -1.51 -0.69; Al -0.28 -1.92 2.41; C 0.34 -2.82 4.04; H 0.94 -2.20 4.73; H -0.55 -3.16 4.62; H 0.92 -3.73 3.83; C -1.10 -0.14 2.79; H -2.19 -0.23 2.88; H -0.89 0.75 2.18; H -0.70 0.12 3.79; C -1.11 -3.14 1.10; H -0.47 -3.39 0.24; H -1.37 -4.09 1.60; H -2.05 -2.72 0.69"}, {"no_barrier": "On the potential the free products can fall together into an intermediate with both the old and the new bonds with no barrier. ωB97X-D3(BJ) single points at 17 places on that approach, from +7 to -155 kJ/mol over those molecules in their lowest spins, show none over 4 kJ/mol, though one between two of them wouldn't show, and that functional and basis tend to bind more than ωB97M-V does."}], "lowest_complexes_found": [{"what": "an intermediate with both the old and the new bonds", "enthalpy_over_the_free_reactants_at_298_K_kJ_mol": {"ωB97M-V": 20.1, "PW6B95-D3(BJ)": 9.5, "PBE0-D3(BJ)": 12.4, "r²SCAN-D4": 7.8, "range": "12.3 kJ/mol, 99% of their mean size", "signs": "agree"}, "entropy_at_298_K_J_mol_K": -206.7, "parting": ["Rh–C 2.30 Å, order 0.44; summed over that group's 5 donor atoms, 0.72", "Al–C 2.13 Å, order 0.54"], "forming": ["Rh–C 2.19 Å, order 0.59", "Al–C 2.16 Å, order 0.50; summed over that group's 5 donor atoms, 0.73"], "other_bonds_between_the_two": ["Rh–Al 2.66 Å, order 0.23"], "charge_on_the_first_reactants_atoms_e": 0.19}]}], "rates": {"°C": [100, 200, 300, 400], "log10_rate_constant_cm3_per_molecule_and_s": {"ωB97M-V": [-30.4, -25.7, -23.0, -21.7], "PW6B95-D3(BJ)": [-28.7, -24.4, -21.8, -20.5], "PBE0-D3(BJ)": [-29.3, -24.9, -22.4, -21.2], "r²SCAN-D4": [-29.1, -24.7, -22.0, -20.7], "range": [1.7, 1.3, 1.2, 1.2]}, "ωB97M-V_log10_chance_per_collision": [-20.9, -16.2, -13.5, -12.3], "ωB97M-V_limited_at_300_°C_by": "a saddle", "ωB97M-V_tunnelling_factor_at_the_highest_saddle": [1.0, 1.0, 1.0, 1.0]}, "run_times": ["search over shapes, conformers and spins, with the learned potential OrbMol-v2, 2 runs (25 to 31 atoms): 99 to 213 s each on 16 vCPUs (AMD EPYC).", "ωB97X-D3(BJ) relaxations and vibrations, and single points in four functionals, in PySCF (31 atoms): 2,997 s on 16 vCPUs (AMD EPYC).", "search over shapes, conformers and spins, with the learned potential OrbMol-v2, 2 runs (13 to 19 atoms): 26 to 73 s each on 4 vCPUs (AMD EPYC).", "ωB97X-D3(BJ) relaxations and vibrations, and single points in four functionals, in PySCF (13 atoms): 320 s on 4 vCPUs (AMD EPYC).", "ωB97X-D3(BJ) relaxations and vibrations, and single points in four functionals, in PySCF, 2 runs (19 to 25 atoms): 802 to 2,802 s each on 8 vCPUs (AMD EPYC).", "search for a reaction's path, with the learned potential OrbMol-v2 (44 atoms): 2,717 s on 16 vCPUs (AMD EPYC).", "ωB97X-D3(BJ) saddle search and vibrations, and single points in four functionals, in PySCF (44 atoms): 13,581 s on 32 vCPUs (AMD EPYC).", "ωB97X-D3(BJ) single points along a path, in PySCF (44 atoms): 2,463 s on 32 vCPUs (Intel Xeon).", "ωB97X-D3(BJ) relaxation of a complex, its vibrations, and single points in four functionals, in PySCF (44 atoms): 9,278 s on 32 vCPUs (AMD EPYC)."]}